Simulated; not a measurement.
{"property": "how strain changes a point defect's energies", "host": "diamond", "formula": "C", "defect": "Si on a site of C", "symbol": "Si_C", "method": "Plane-wave PAW DFT, in a supercell of 256 sites with one k-point away from Γ, Gaussian smearing of 0.01 eV and no symmetry, at 0 K and without vibrations, dispersion or spin–orbit coupling. Each charge starts from its own lowest site, structure and spin, which a search of many sites, rebonded shapes and random moves had found in r²SCAN and HSE06, without strain and with an older build. HSE06 relaxed the atoms to 0.005 eV/Å without strain, and to 0.01 at each strain of the series. DD-r²SCAN and r²SCAN each moved the atoms again, without strain. Each method has its own lattice and elastic constants, and its cutoff's middle is 390 eV in HSE06, 450 eV in DD-r²SCAN and 450 eV in r²SCAN. DD-r²SCAN is a dielectric-dependent global hybrid on r²SCAN, whose 17.3% of exact exchange is the inverse of r²SCAN's optical permittivity. G₀W₀ gives only the slope of the host's gap, on r²SCAN's orbitals and lattice and among 6×6×6 k-points. Each relaxed cell was searched for lower electronic states. A strained one starts from the unstrained structure and magnetic order, so another form may come lower under strain. Dipoles come from the stress less the perfect supercell's, averaged over the defect's own symmetry.", "known_error": "Against measurements, and as a share of their mean size, HSE06 missed the volumes of 12 dopants in Si, Ge, GaAs and diamond by 20% on average, the pressure shifts of 16 levels in Si, Ge, GaAs and InP by 19%, and the traceless dipoles of 6 defects in Si and diamond by 26%, with every clear sign right. Most of those levels' shifts are largely the band's own. No other host was checked, and so no oxide or nitride.", "definitions": "Strain and stress are positive in tension. The conventional cell's a lies along x and its b in the plane of x and y, and tensors are listed as xx, yy, zz, yz, xz and xy. The elastic dipole is minus the formation energy's slope in the strain, with the atoms' chemical potentials fixed. The relaxation volume is that energy's slope in the pressure, where 1 Å³ is 6.24 meV/GPa. It's the crystal's change of volume at a fixed number of sites. An atom's listed neighbours are only its nearest, and may leave out bonds that are over about a tenth longer. Under biaxial strain the crystal is a film on the named plane with a free face, and under uniaxial stress a bar along the named direction with free sides, both by linear elasticity.", "notes": [], "host_crystal": {"space_group": "Fd-3m", "a_b_c_Å": {"HSE06": [3.545, 3.545, 3.545], "DD-r²SCAN": [3.546, 3.546, 3.546], "r²SCAN": [3.56, 3.56, 3.56]}, "volume_per_atom_Å3": {"HSE06": 5.57, "DD-r²SCAN": 5.57, "r²SCAN": 5.64}, "bulk_modulus_GPa": {"HSE06": 471, "DD-r²SCAN": 471, "r²SCAN": 451}, "elastic_constants_in_HSE06_GPa": {"C11": 1138, "C12": 137, "C44": 609}, "band_gap_eV": {"HSE06": 5.33, "DD-r²SCAN": 5.62, "r²SCAN": 4.36}, "gap_under_pressure_meV_per_GPa": {"HSE06": 5.3, "DD-r²SCAN": 5.4, "r²SCAN": 5.1, "G₀W₀": 6.2}}, "states": [{"charge": 0, "net_spin_μB": 0, "structure_in_HSE06": {"point_group_within_0.04_Å": "-43m", "in_words": "One Si has 4 C at 1.72 Å, and lies on a site of C, which in the perfect crystal has 4 neighbours at a mean 1.53 Å.", "nearest_atoms_Å": ["Si 0.00 0.00 0.00", "C 0.99 -0.99 -0.99", "C -0.99 0.99 -0.99", "C -0.99 -0.99 0.99", "C 0.99 0.99 0.99"]}, "Bader_charges_and_volumes_in_HSE06": "Si +3.03 e and 2.9 Å³", "elastic_dipole_eV": {"HSE06": [26.0, 26.0, 26.0, 0.0, 0.0, 0.0], "DD-r²SCAN": [26.1, 26.1, 26.1, 0.0, 0.0, 0.0], "r²SCAN": [25.4, 25.4, 25.4, 0.0, 0.0, 0.0]}, "relaxation_volume_Å3": {"HSE06": 8.8, "DD-r²SCAN": 8.9, "r²SCAN": 9.0}, "slopes_of_the_formation_energy": {"meV_per_%_of_biaxial_strain": {"(0 0 1)": {"HSE06": -457, "DD-r²SCAN": -465, "r²SCAN": -454}}, "meV_per_%_of_strain_under_uniaxial_stress": {"[1 1 0]": {"HSE06": -226, "DD-r²SCAN": -230, "r²SCAN": -224}}}}], "agreement_of_the_methods": "Each of the defect's volumes and slopes has 3 methods. Of the 3 that aren't close to zero, they agree on every sign, and their range is a median 2% of the largest size.", "series_in_HSE06": {"hydrostatic_pressure": {"volume_change_%": [-1.5, 0.0, 1.5], "pressure_GPa": [7.27, 0.0, -6.85], "band_gap_eV": [5.365, 5.327, 5.29], "charge_0": {"change_in_formation_energy_meV": [394, 0, -385], "mean_distance_from_Si_to_its_4_nearest_C_Å": [1.714, 1.721, 1.729]}}, "biaxial_strain_on_(0 0 1)": {"strain_%": [-2.0, -1.0, 0.0, 1.0, 2.0], "stress_GPa": [-26.75, -12.89, 0.0, 11.97, 23.08], "volume_change_per_unit_strain": 1.76, "band_gap_eV": [5.068, 5.2, 5.327, 4.951, 4.59], "charge_0": {"change_in_formation_energy_meV": [927, 460, 0, -453, -900], "mean_distance_from_Si_to_its_4_nearest_C_Å": [1.704, 1.713, 1.721, 1.73, 1.739]}}, "uniaxial_stress_along_[1 1 0]": {"strain_%": [-1.0, 0.0, 1.0], "stress_GPa": [-12.67, 0.0, 11.93], "volume_change_per_unit_strain": 0.87, "band_gap_eV": [5.246, 5.327, 5.129], "charge_0": {"change_in_formation_energy_meV": [227, 0, -225], "mean_distance_from_Si_to_its_4_nearest_C_Å": [1.717, 1.721, 1.726]}}}, "run_times": ["HSE06 relaxation and search for lower states of the perfect supercell, in the DFT code (256 atoms): 571 s on 8 vCPUs (AMD EPYC).", "HSE06 relaxation and search for lower states, in the DFT code (256 atoms): 20 s on one H200.", "HSE06 relaxations and searches for lower states under strain of the perfect supercell, in the DFT code (256 atoms): 40 s on one H200.", "HSE06 relaxations and searches for lower states under strain of the perfect supercell, in the DFT code, 2 runs (256 atoms): 37 to 60 s each on one H100.", "HSE06 relaxations and searches for lower states under strain, in the DFT code (256 atoms): 130 s on one H200.", "DD-r²SCAN relaxation and search for lower states of the perfect supercell, in the DFT code (256 atoms): 37 s on one H200.", "DD-r²SCAN relaxation and search for lower states, in the DFT code (256 atoms): 39 s on one H100.", "r²SCAN relaxation and search for lower states of the perfect supercell, in the DFT code (256 atoms): 114 s on 8 vCPUs (AMD EPYC).", "r²SCAN relaxation and search for lower states, in the DFT code (256 atoms): 72 s on 8 vCPUs (AMD EPYC)."]}